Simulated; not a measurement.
{"property": "nucleation of a metal on a surface: a small cluster, flat against heaped", "metal": "Ni", "atoms": 5, "substrate": "monolayer h-BN", "series": ["Ni clusters on monolayer h-BN, by the number of atoms", "Clusters of 5 atoms on monolayer h-BN, by the metal", "Clusters of 5 Ni atoms, by the substrate"], "slab": "It's one free-standing layer. Its cell has 50 atoms.", "method": "Plane-wave PAW DFT, with a dipole correction, a 2×2 k-mesh and 0.03 eV of Gaussian smearing, from which the energies are extrapolated to none. r²SCAN+rVV10 (cutoff 510 eV) chose the structures. PBEsol (510 eV) and rev-vdW-DF2 (510 eV) relaxed those again wherever they give a value, with no wider search. Each of these has its own lattice constant. In the DFT code each final energy had a search for lower electronic states with collinear spins, which doesn't try every magnetic order. There is no spin–orbit, zero-point or thermal term, and no vibrations were calculated. The free atom is in each method's lowest state, which needn't be the real atom's.", "search": "The learned potentials PET-MAD-S v1.6.0 and PET-OMat-S v1.0.0 (with D3) and a third one relaxed 510 random, grown and altered starts, and any that split or came within 4.3 Å of its periodic image was dropped. r²SCAN+rVV10 at 450 eV on a 1×1 k-mesh shifted off Γ began to relax 21 of their low structures, and went on with 6, of which 3 had the full settings. A potential also chose some of the relaxations' steps, but every structure here ends on DFT's own forces (at most 0.06 eV/Å, or 0.08 in the other relaxed methods).", "definitions": "A cluster is heaped if an atom sits on top of others, or stands over 1.2 Å above one and clearly further from the slab, so an upright one counts. Any other is called flat, and can be tilted, puckered or even three-dimensional. Either may be a saddle. One under which a bond of the slab has parted counts apart, as reacted. Reactions, alloying and defects weren't searched for. But for their difference, the energies are of the lower of flat and heaped, and a positive binding is a gain.", "known_errors": "This method missed our own marks against measurements. In r²SCAN+rVV10, dimers' binding on metals had a median error of 47% (0.09 eV; always guessing the measured median gives 34%), too strong in 6 of 14, with the right sign in 10 of 11 changes over 0.1 eV. Lone atoms' binding, nearly all on metals, had a median error of 26% (0.53 eV; always guessing the measured median gives 15%), too strong in 21 of 26, with the right sign in 48 of 62 changes over 0.1 eV. Whether the flat cluster of six is the lower gave the observed wetting in 50 of 59 pairs, and wrongly said 'wets' in 9 and 'does not wet' in 0, while guessing that metals alone are wetted gets 50. No nitride, silica or passivated face was among these. A search of twice the effort from another seed, on 25 random pairs of this sort, ended over 0.1 eV lower for 8 of 129 structures and as much higher for 1 (by at most 1.2 eV, or 11% of that one's binding against free atoms). It found 6 forms that the first hadn't, and missed 3. With a denser mesh (and a metal one layer thicker) or a wider sheet, the binding per atom of 12 clusters of four against free atoms moved by at most 0.09 eV (2%). Heaped less flat moved by at most 0.11 eV (10% of its mean size), but for one case whose new search missed the lowest heap, by 2.0 eV.", "doubts": ["Some of these results are doubtful; see the notes after them."], "energies_eV": {"heaped less flat, for the whole cluster (positive if flat is lower)": {"r²SCAN+rVV10": -1.59, "PBEsol": -1.43, "rev-vdW-DF2": -1.64}, "binding per atom, against lone adatoms": {"r²SCAN+rVV10": 1.9, "PBEsol": 1.63, "rev-vdW-DF2": 1.58}, "binding of the last atom, against a lone adatom": {"r²SCAN+rVV10": 2.55, "PBEsol": 1.88, "rev-vdW-DF2": 1.91}, "energy per atom over the bulk metal": {"r²SCAN+rVV10": 2.3, "PBEsol": 2.31, "rev-vdW-DF2": 2.16}, "binding per atom, against free atoms": {"r²SCAN+rVV10": 2.55, "PBEsol": 3.15, "rev-vdW-DF2": 2.72}, "binding against two clusters, of 3 and 2 atoms": {"r²SCAN+rVV10": 3.01, "PBEsol": 3.3, "rev-vdW-DF2": 2.85}}, "agreement_on_the_sign": {"heaped less flat, for the whole cluster (positive if flat is lower)": "all 3 methods agree", "binding per atom, against lone adatoms": "all 3 methods agree"}, "structures_in_r²SCAN+rVV10": {"surface_cell_ang": [[12.5, 0.0], [6.25, 10.82]], "flat": {"shape": "planar", "raised_atoms": 0, "distances_between_neighbours_ang": [2.25, 2.3, 2.3, 2.32, 2.35, 2.36, 2.36], "each_atom's_nearest_in_the_slab_ang": ["N 2.15, B 2.38", "N 2.12, B 2.38", "N 2.05, B 2.26", "N 2.08", "N 2.07"], "heights_over_the_clean_slab's_highest_atom_but_H_ang": [2.26, 2.18, 2.11, 2.15, 2.13], "largest_move_of_a_slab_atom_but_H_ang": 0.27, "bader_charge_e": 0.36, "atoms'_Hirshfeld_moments_muB": [0.9, 0.8, 0.5, 0.9, 1.0], "moment_of_the_cell_muB": 4.0, "highest_filled_and_lowest_empty_level_on_the_mesh_from_the_vacuum_eV": [-4.16, -3.61], "binding_within_the_cluster_lifted_off_and_frozen_eV": 10.07, "binding_of_that_frozen_cluster_to_the_slab_eV": 1.1, "distance_to_its_periodic_image_ang": 7.8, "atoms_from_its_middle_ang": ["Ni 0.43 -1.58 0.09", "Ni -0.70 0.37 0.01", "Ni 1.65 0.43 -0.06", "Ni -1.87 -1.62 -0.01", "Ni 0.49 2.41 -0.04"], "nearest_slab_atoms_ang": ["N 1.82 0.43 -2.10", "N 0.55 2.62 -2.09", "N -1.97 -1.74 -2.09", "N -0.72 0.44 -2.10", "N 0.56 -1.75 -2.04", "B 0.56 -0.28 -1.90", "B -0.72 1.89 -2.06", "B 1.82 1.89 -2.00", "B -1.98 -0.28 -2.05", "B -0.70 -2.47 -2.00", "B 3.07 -0.29 -2.17", "B -3.23 -2.46 -2.16", "B 0.55 4.07 -2.15", "B 1.81 -2.46 -2.16", "N -1.97 2.61 -2.19", "N -3.22 0.44 -2.19", "N 3.06 2.61 -2.14", "N -0.70 -3.91 -2.13", "N 3.05 -1.74 -2.23", "N -4.46 -1.73 -2.20", "N -3.21 -3.90 -2.15"]}, "heaped": {"shape": "three-dimensional", "raised_atoms": 2, "distances_between_neighbours_ang": [2.24, 2.28, 2.28, 2.29, 2.3, 2.3, 2.33, 2.35, 2.35], "each_atom's_nearest_in_the_slab_ang": ["N 2.04", "N 2.04", "B 4.03", "N 2.03, B 2.33, B 2.33", "B 3.45"], "heights_over_the_clean_slab's_highest_atom_but_H_ang": [2.2, 2.2, 4.0, 2.06, 3.58], "largest_move_of_a_slab_atom_but_H_ang": 0.22, "bader_charge_e": 0.28, "atoms'_Hirshfeld_moments_muB": [0.7, 0.7, 0.8, 0.8, 1.2], "moment_of_the_cell_muB": 4.0, "highest_filled_and_lowest_empty_level_on_the_mesh_from_the_vacuum_eV": [-4.03, -3.14], "binding_within_the_cluster_lifted_off_and_frozen_eV": 10.66, "binding_of_that_frozen_cluster_to_the_slab_eV": 2.1, "distance_to_its_periodic_image_ang": 9.7, "atoms_from_its_middle_ang": ["Ni 0.31 1.11 -0.61", "Ni -0.81 -0.83 -0.61", "Ni 0.47 -0.27 1.19", "Ni 1.53 -0.88 -0.74", "Ni -1.51 0.87 0.77"], "nearest_slab_atoms_ang": ["N 1.59 -0.91 -2.78", "N 0.31 1.28 -2.64", "N -0.95 -0.91 -2.64", "B 0.32 -1.65 -2.59", "B 1.59 0.54 -2.59", "B -0.96 0.56 -2.62", "B 2.84 -1.64 -2.82", "B -2.21 -1.63 -2.73", "B 0.31 2.73 -2.73", "N 0.32 -3.08 -2.75", "N 2.83 1.27 -2.75", "N 2.82 -3.08 -2.84", "N 4.07 -0.90 -2.84", "N -2.19 1.27 -2.83", "N -2.19 -3.07 -2.75", "N 1.57 3.43 -2.75"]}}, "lone_adatom": {"binding_against_the_free_atom_eV": {"r²SCAN+rVV10": 0.66, "PBEsol": 1.53, "rev-vdW-DF2": 1.14}, "in_r²SCAN+rVV10": {"each_atom's_nearest_in_the_slab_ang": ["N 1.87"], "heights_over_the_clean_slab's_highest_atom_but_H_ang": [1.89], "largest_move_of_a_slab_atom_but_H_ang": 0.09, "bader_charge_e": 0.14, "atoms'_Hirshfeld_moments_muB": [0.1], "moment_of_the_cell_muB": 0.0, "highest_filled_and_lowest_empty_level_on_the_mesh_from_the_vacuum_eV": [-3.86, -2.54]}}, "free_atom's_unpaired_electrons": {"r²SCAN+rVV10": 2.0, "PBEsol": 2.0, "rev-vdW-DF2": 2.0, "HSE06+D3(BJ)": 2.0}, "bulk_metal_cohesive_energy_eV": {"r²SCAN+rVV10": 4.85, "PBEsol": 5.46, "rev-vdW-DF2": 4.88}, "clean_slab_in_r²SCAN+rVV10": {"band_edges_from_the_vacuum_on_a_3x3_mesh_through_Gamma_eV": [-6.04, -0.84]}, "other_runs": "Those of the lone adatom, the clean slab and the other references are in this pair's record of two atoms, and each smaller cluster's in its own.", "notes_on_the_results": {"doubts": ["The program questioned the state or energy of the flat cluster of 4 in HSE06+D3(BJ) (unconfirmed_state) and the free atom in rev-vdW-DF2 (unconfirmed_state)."]}, "run_times": ["relaxations with a learned potential, and not DFT, 5 runs (55 atoms): 2 to 16 s each on one shared H100.", "search for a cluster's structures on the learned potential PET-MAD-S v1.6.0 (55 atoms): 642 s on 8 vCPUs (AMD EPYC).", "search for a cluster's structures on the learned potential PET-OMat-S v1.0.0 (55 atoms): 421 s on 8 vCPUs (AMD EPYC).", "r²SCAN+rVV10 points of a first look at a cluster, in the DFT code, 10 runs (55 atoms): 41 to 144 s each on 8 vCPUs (AMD EPYC, AMD EPYC 9755, Intel Xeon).", "r²SCAN+rVV10 points of a first look at a cluster (first steps chosen on PET-MAD-S v1.6.0, corrected to them), in the DFT code, 8 runs (55 atoms): 72 to 219 s each on 8 vCPUs (AMD EPYC, Intel Xeon).", "r²SCAN+rVV10 points of a first look at a cluster (first steps chosen on PET-OMat-S v1.0.0, corrected to them), in the DFT code, 3 runs (55 atoms): 78 to 124 s each on 8 vCPUs (AMD EPYC, AMD EPYC 9755, Intel Xeon).", "r²SCAN+rVV10 points that relax a cluster (first steps chosen on PET-MAD-S v1.6.0, corrected to them), in the DFT code (55 atoms): 145 s on 8 vCPUs (AMD EPYC).", "r²SCAN+rVV10 points that relax a cluster, in the DFT code, 4 runs (55 atoms): 69 to 246 s each on 8 vCPUs (AMD EPYC).", "r²SCAN+rVV10 points that relax a cluster (first steps chosen on PET-OMat-S v1.0.0, corrected to them), in the DFT code (55 atoms): 147 s on 8 vCPUs (AMD EPYC).", "r²SCAN+rVV10 points that relax a cluster, with the search for lower states (first steps chosen on PET-MAD-S v1.6.0, corrected to them), in the DFT code (55 atoms): 333 s on 16 vCPUs (AMD EPYC).", "r²SCAN+rVV10 points that relax a cluster, with the search for lower states, in the DFT code, 2 runs (55 atoms): 328 to 495 s each on 16 vCPUs (AMD EPYC, Intel Xeon).", "PBEsol points that relax a cluster, with the search for lower states (first steps chosen on PET-MAD-S v1.6.0, corrected to them), in the DFT code (55 atoms): 190 s on 16 vCPUs (AMD EPYC).", "rev-vdW-DF2 points that relax a cluster, with the search for lower states (first steps chosen on PET-MAD-S v1.6.0, corrected to them), in the DFT code (55 atoms): 421 s on 16 vCPUs (Intel Xeon).", "r²SCAN+rVV10 single points of a cluster lifted off its slab, with the search for lower states, in the DFT code, 2 runs (5 atoms): 614 to 1,035 s each on 8 vCPUs (AMD EPYC 9755, Intel Xeon).", "PBEsol points that relax a cluster, with the search for lower states, in the DFT code (55 atoms): 211 s on 16 vCPUs (Intel Xeon).", "rev-vdW-DF2 points that relax a cluster, with the search for lower states, in the DFT code (55 atoms): 288 s on 16 vCPUs (Intel Xeon)."]}